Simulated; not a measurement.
{"series": "Wet etching of SiF₃–OSi(OH)₃ by H₃PO₄", "what_changes": "the number of explicit waters", "about": "These values are gathered from the members' own records, and the series may have further members that aren't given here. A pair of members is compared in the methods that have both. The methods disagree on it if two put it in opposite orders, each by more than any stated margin, and it's otherwise too close to tell if one is within that margin. Signs are counted likewise. A percentage is null where the mean size is within the margin. Agreement between methods doesn't show that they're right.", "quantities": [{"quantity": "the free-energy barrier at 25 °C, in kJ/mol, as the largest rise from the separate reactants, their complex or an intermediate", "methods_and_checks": ["Each cluster is a free molecule, whose name gives the bond that breaks after a dash, or as atoms 1 and 2 of its SMILES, and one step's rate isn't a film's etch rate. The functionals' values are def2-TZVPD single points by PySCF 2.15.1, in SMD water unless another continuum is named, on B3LYP-D4's structures, which a learned potential proposed, and with B3LYP-D4's vibrations. Any CCSD(T) is Psi4 1.11's DLPNO, with MP2's correction to the basis limit and ωB97M-V's solvation. The separate reactants are the cluster alone, and the etchant with its waters, each at 1 mol/L but for water, which is pure. Every method's barrier is along the path whose top is the lowest found by ωB97M-V, though it may start from a minimum beside that path, and every method's highest free energy is on that same path, which needn't be the lowest by the other methods. These calculations missed their check against measurements. ωB97M-V's barriers are 13 kJ/mol (17%) off on average for molecules in water, and order 49 of 53 clearly different pairs rightly, but its differences are about as far off as the measured ones are large. Against films' etch rates it's 27 kJ/mol (30%) off for Si, Ge and their compounds, and 44 (54%) too low for metals' oxides. It orders only 24 of 35 clear pairs of films rightly, and wrongly makes nitride faster than silica in dilute HF, and Ge slower than Si in H₂O₂."], "members": [{"member": "no further water molecules", "note": "Associative.", "ωB97M-V": 56.2, "PBE0-D3(BJ)": 57.9, "r²SCAN-D4": 54.9, "LC-ωPBE-D3(BJ)": 57.4, "ωB97M-V in C-PCM": 59.6}, {"member": "1 further water molecule", "note": "Associative.", "ωB97M-V": 45.9, "PBE0-D3(BJ)": 45.8, "r²SCAN-D4": 43.5, "LC-ωPBE-D3(BJ)": 44.7, "ωB97M-V in C-PCM": 47.3}, {"member": "2 further water molecules", "note": "Associative. Its record lists a doubt.", "ωB97M-V": 51.0, "PBE0-D3(BJ)": 52.9, "r²SCAN-D4": 43.3, "LC-ωPBE-D3(BJ)": 47.2, "ωB97M-V in C-PCM": 57.5}, {"member": "3 further water molecules", "note": "Associative.", "ωB97M-V": 40.8, "PBE0-D3(BJ)": 44.6, "r²SCAN-D4": 34.1, "LC-ωPBE-D3(BJ)": 41.8, "ωB97M-V in C-PCM": 48.8}, {"member": "4 further water molecules", "note": "Associative. Its record lists a doubt.", "ωB97M-V": 40.8, "PBE0-D3(BJ)": 42.1, "r²SCAN-D4": 36.2, "LC-ωPBE-D3(BJ)": 38.7, "ωB97M-V in C-PCM": 52.7}, {"member": "6 further water molecules", "note": "Associative. Its record lists a doubt.", "ωB97M-V": 38.3, "PBE0-D3(BJ)": 42.7, "r²SCAN-D4": 33.5, "LC-ωPBE-D3(BJ)": 39.5, "ωB97M-V in C-PCM": 53.9}], "agreement": {"margin": 4.0, "all methods": {"on_each_member's_sign": {"agree": 6, "disagree": 0}, "on_each_pair's_order": {"agree": 6, "disagree": 2, "too_close_to_tell": 7}}, "PBE0-D3(BJ) against ωB97M-V": {"on_each_member's_sign": {"agree": 6, "disagree": 0}, "on_each_pair's_order": {"agree": 9, "disagree": 0, "too_close_to_tell": 6}, "mean_difference": 2.17, "mean_absolute_difference_as_percent_of_the_mean_size": 4.8, "mean_absolute_difference_in_changes_between_members_as_percent_of_their_mean_size": 24.1}, "r²SCAN-D4 against ωB97M-V": {"on_each_member's_sign": {"agree": 6, "disagree": 0}, "on_each_pair's_order": {"agree": 11, "disagree": 0, "too_close_to_tell": 4}, "mean_difference": -4.58, "mean_absolute_difference_as_percent_of_the_mean_size": 10.1, "mean_absolute_difference_in_changes_between_members_as_percent_of_their_mean_size": 36.0}, "LC-ωPBE-D3(BJ) against ωB97M-V": {"on_each_member's_sign": {"agree": 6, "disagree": 0}, "on_each_pair's_order": {"agree": 10, "disagree": 0, "too_close_to_tell": 5}, "mean_difference": -0.617, "mean_absolute_difference_as_percent_of_the_mean_size": 3.8, "mean_absolute_difference_in_changes_between_members_as_percent_of_their_mean_size": 29.6}, "ωB97M-V in C-PCM against ωB97M-V": {"on_each_member's_sign": {"agree": 6, "disagree": 0}, "on_each_pair's_order": {"agree": 7, "disagree": 2, "too_close_to_tell": 6}, "mean_difference": 7.8, "mean_absolute_difference_as_percent_of_the_mean_size": 17.1, "mean_absolute_difference_in_changes_between_members_as_percent_of_their_mean_size": 78.3}}}, {"quantity": "the path's highest free energy above the separate reactants at 25 °C, in kJ/mol", "methods_and_checks": ["Each cluster is a free molecule, whose name gives the bond that breaks after a dash, or as atoms 1 and 2 of its SMILES, and one step's rate isn't a film's etch rate. The functionals' values are def2-TZVPD single points by PySCF 2.15.1, in SMD water unless another continuum is named, on B3LYP-D4's structures, which a learned potential proposed, and with B3LYP-D4's vibrations. Any CCSD(T) is Psi4 1.11's DLPNO, with MP2's correction to the basis limit and ωB97M-V's solvation. The separate reactants are the cluster alone, and the etchant with its waters, each at 1 mol/L but for water, which is pure. Every method's barrier is along the path whose top is the lowest found by ωB97M-V, though it may start from a minimum beside that path, and every method's highest free energy is on that same path, which needn't be the lowest by the other methods. These calculations missed their check against measurements. ωB97M-V's barriers are 13 kJ/mol (17%) off on average for molecules in water, and order 49 of 53 clearly different pairs rightly, but its differences are about as far off as the measured ones are large. Against films' etch rates it's 27 kJ/mol (30%) off for Si, Ge and their compounds, and 44 (54%) too low for metals' oxides. It orders only 24 of 35 clear pairs of films rightly, and wrongly makes nitride faster than silica in dilute HF, and Ge slower than Si in H₂O₂."], "members": [{"member": "no further water molecules", "ωB97M-V": 56.2, "PBE0-D3(BJ)": 57.9, "r²SCAN-D4": 54.9, "LC-ωPBE-D3(BJ)": 57.4, "ωB97M-V in C-PCM": 59.6}, {"member": "1 further water molecule", "ωB97M-V": 45.9, "PBE0-D3(BJ)": 45.8, "r²SCAN-D4": 41.4, "LC-ωPBE-D3(BJ)": 44.7, "ωB97M-V in C-PCM": 47.3}, {"member": "2 further water molecules", "ωB97M-V": 51.0, "PBE0-D3(BJ)": 52.9, "r²SCAN-D4": 40.9, "LC-ωPBE-D3(BJ)": 47.2, "ωB97M-V in C-PCM": 57.5}, {"member": "3 further water molecules", "ωB97M-V": 40.8, "PBE0-D3(BJ)": 44.6, "r²SCAN-D4": 34.1, "LC-ωPBE-D3(BJ)": 41.8, "ωB97M-V in C-PCM": 48.8}, {"member": "4 further water molecules", "ωB97M-V": 40.8, "PBE0-D3(BJ)": 42.1, "r²SCAN-D4": 34.1, "LC-ωPBE-D3(BJ)": 38.7, "ωB97M-V in C-PCM": 52.7}, {"member": "6 further water molecules", "ωB97M-V": 38.3, "PBE0-D3(BJ)": 42.7, "r²SCAN-D4": 33.5, "LC-ωPBE-D3(BJ)": 39.5, "ωB97M-V in C-PCM": 53.9}], "agreement": {"margin": 4.0, "all methods": {"on_each_member's_sign": {"agree": 6, "disagree": 0}, "on_each_pair's_order": {"agree": 6, "disagree": 2, "too_close_to_tell": 7}}, "PBE0-D3(BJ) against ωB97M-V": {"on_each_member's_sign": {"agree": 6, "disagree": 0}, "on_each_pair's_order": {"agree": 9, "disagree": 0, "too_close_to_tell": 6}, "mean_difference": 2.17, "mean_absolute_difference_as_percent_of_the_mean_size": 4.8, "mean_absolute_difference_in_changes_between_members_as_percent_of_their_mean_size": 24.1}, "r²SCAN-D4 against ωB97M-V": {"on_each_member's_sign": {"agree": 6, "disagree": 0}, "on_each_pair's_order": {"agree": 11, "disagree": 0, "too_close_to_tell": 4}, "mean_difference": -5.68, "mean_absolute_difference_as_percent_of_the_mean_size": 12.5, "mean_absolute_difference_in_changes_between_members_as_percent_of_their_mean_size": 41.9}, "LC-ωPBE-D3(BJ) against ωB97M-V": {"on_each_member's_sign": {"agree": 6, "disagree": 0}, "on_each_pair's_order": {"agree": 10, "disagree": 0, "too_close_to_tell": 5}, "mean_difference": -0.617, "mean_absolute_difference_as_percent_of_the_mean_size": 3.8, "mean_absolute_difference_in_changes_between_members_as_percent_of_their_mean_size": 29.6}, "ωB97M-V in C-PCM against ωB97M-V": {"on_each_member's_sign": {"agree": 6, "disagree": 0}, "on_each_pair's_order": {"agree": 7, "disagree": 2, "too_close_to_tell": 6}, "mean_difference": 7.8, "mean_absolute_difference_as_percent_of_the_mean_size": 17.1, "mean_absolute_difference_in_changes_between_members_as_percent_of_their_mean_size": 78.3}}}]}